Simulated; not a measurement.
{"material": "F-43m GaP(110) on Cmc2₁ Si₂N₂O(110)", "family": "junctions of semiconductors and insulators", "design": {"substrate": "Si2N2O", "film": "GaP", "fit": 1}, "method": "One abrupt interface between two stoichiometric slabs in vacuum, at 0 K, with the film strained to the substrate. Indices are on the axes of each space group's standard setting. Each crystal was relaxed beforehand in r²SCAN+rVV10 in VASP. The learned potential PET-MAD ranked its faces and endings, and with D3 chose the arrangement, and but for magnetic metals and some other magnets set the film's thinning and inner displacements and each slab's far face, which DFT holds as they are. r²SCAN+rVV10 in our DFT code (PAW, 480 eV, dipole correction) relaxed up to 6 Å on each side of the interface, and the same atoms of each slab alone, for up to three pairs of endings. The values are those of the pair with the highest work of separation less the cost of its two cuts, which is the potential's less what the bare slabs gain in DFT. Band edges are those of the unstrained bulk crystals in HSE06, plus any spin–orbit shift from r²SCAN in VASP, lined up by the atoms' potentials in each slab's middle, and followed to the interface along any field there.", "check_against_measurements": {"summary": "The valence offsets were compared with published measurements on 103 pairs, whatever face was measured, and the conduction offsets on 40, many of them derived from measured gaps. They were 0.91 and 0.93 eV off (root mean square). Half of the valence offsets were within 0.38 eV, but 19 missed by over 1 eV, and the worst by 3.9 eV. Sorted afterwards, those with a face that is said to be made neutral by a partly filled plane, or with a warning of a field, did no better than predicting no change, and those with a gap of over 6 eV were about 1.2 eV off. The work and the dipole are unchecked. About a fifth of the library was added after this comparison: most of its magnets, ordered alloys and semimetals, every crystal of over 24 atoms, and those with Pr, Nd or a noble gas.", "properties": {"valence offset": {"bar": "missed, with a mean error in a change of 0.92 eV, against a bar of 0.35 and 1.76 for predicting no change", "least_change_taken_as_resolved": "0.95 eV"}, "conduction offset": {"bar": "missed, with a mean error in a change of 0.70 eV, against a bar of 0.35 and 1.42 for predicting no change", "least_change_taken_as_resolved": "0.95 eV"}}}, "known_limit": "Our DFT code often warns that a k-mesh, which is shifted off Γ, lacks the crystal's symmetry. For 107 bulk crystals with that warning, the HSE06 gaps were within 0.1 eV of VASP's. Its effect on the slabs is untested.", "warnings": ["Nothing tests how far the two crystals would react in time, or whether this interface could be grown. Other faces, endings or oxygen contents can give very different values."], "substrate": {"formula": "Si2N2O", "space_group": "Cmc2_1", "lattice_lengths_A": [8.874, 5.489, 4.849], "face": "(110)", "cells_in_the_ending": 1, "outer_planes_before_relaxing": "SiN, O at 0.6 Å, N at 1.2 Å, Si₂ at 1.6 Å", "on_the_relaxed_bare_face": "each element's outermost atom lies at a depth of 0.0 Å for N, 0.4 Å for Si and 0.5 Å for O", "hse06_gap_eV": 6.65, "r2scan_rvv10_gap_without_spin_orbit_coupling_eV": 5.54, "spin_orbit_coupling_included": false, "bare_ionisation_energy_eV": 7.83, "bare_electron_affinity_eV": 1.18}, "film": {"formula": "GaP", "space_group": "F-43m", "lattice_lengths_A": [5.434, 5.434, 5.434], "face": "(110)", "cells_in_the_ending": 1, "outer_planes_before_relaxing": "GaP, GaP at 1.9 Å", "on_the_relaxed_bare_face": "each element's outermost atom lies at a depth of 0.0 Å for P and 0.6 Å for Ga", "note": "The lattice lengths are the unstrained crystal's, and the bare levels the strained film's.", "hse06_gap_eV": 2.21, "r2scan_rvv10_gap_without_spin_orbit_coupling_eV": 1.79, "spin_orbit_coupling_included": true, "bare_ionisation_energy_eV": 5.7, "bare_electron_affinity_eV": 3.48}, "fit": "5 cells of GaP(110) on 4 of Si₂N₂O(110), with [001] along [1-10], in 101.2 Å² and 260 atoms; the film is strained by +0.9% and −4.0% in the plane and +1.5% along its normal", "values": {"valence_offset_eV": 1.95, "conduction_offset_eV": -2.49, "work_of_separation_J_per_m2": 0.94, "shortest_distance_across_A": 1.76, "interface_dipole_eV": -0.18, "alignment": "straddling (type I), with the lower conduction edge in GaP and the higher valence edge in GaP"}, "standard_errors": {}, "definitions": {"valence_offset_eV": "The film's valence edge less the substrate's.", "conduction_offset_eV": "The film's conduction edge less the substrate's.", "work_of_separation_J_per_m2": "The energy to part the interface into two relaxed slabs, with the film still strained.", "shortest_distance_across_A": "The shortest distance between an atom of the substrate and one of the film.", "interface_dipole_eV": "How far joining raises the film's levels against the substrate's, from where a common vacuum level puts them."}, "search": ["the learned potential PET-MAD, with D3's dispersion, relaxed 32 placings, and has a work of separation of 0.95 J/m² for this one", "Si₂N₂O ends, before relaxing and in one cell of its face, in SiN, O at 0.6 Å, N at 1.2 Å, Si₂ at 1.6 Å", "GaP ends, before relaxing and in one cell of its face, in GaP, GaP at 1.9 Å"], "other_endings": [], "bonding": "shortest distance across 1.76 Å (P–N, the film's atom first); contacts within 1.17 times their covalent radii and 0.7 Å of both atoms' shortest: P–N 1.0 per nm² at 1.76 Å, Ga–N 3.0 per nm² at 1.96–2.00 Å, P–Si 4.0 per nm² at 2.21–2.34 Å", "structure": {"cell_A": [[0.0, 5.217, 0.0], [-19.395, 0.0, 0.0], [0.0, 0.0, 50.4]], "symbols": "N Si O N Si Si N O Si N N Si O N Si Si N O Si N N Si O N Si Si N O Si N N Si O N Si Si N O Si N N Si O N Si Si N O Si N N Si O N Si Si N O Si N N Si O N Si Si N O Si N N Si O N Si Si N O Si N N Si O N Si Si N O Si N N Si O N Si Si N O Si N N Si O N Si Si N O Si N N Si O N Si Si N O Si N N Si O N Si Si N O Si N N Si O N Si Si N O Si N N Si O N Si Si N O Si N N Si O N Si Si N O Si N Ga P Ga P Ga P Ga P Ga P Ga P Ga P Ga P Ga P Ga P Ga P Ga P Ga P Ga P Ga P Ga P Ga P Ga P Ga P Ga P Ga P Ga P Ga P Ga P Ga P Ga P Ga P Ga P Ga P Ga P Ga P Ga P Ga P Ga P Ga P Ga P Ga P Ga P Ga P Ga P Ga P Ga P Ga P Ga P Ga P Ga P Ga P Ga P Ga P Ga P", "substrate_atoms": 160, "positions_from_the_learned_potential_A": [[-13.82, 2.26, 6.81], [-12.32, 2.62, 7.23], [-11.73, 4.1, 7.34], [-11.37, 1.46, 7.97], [-9.67, 1.68, 8.21], [-12.12, 0.01, 8.49], [-13.8, 0.19, 8.78], [-14.33, 2.77, 9.44], [-9.7, 4.31, 9.9], [-11.38, 4.71, 9.95], [-13.8, 4.51, 11.43], [-12.13, 4.88, 11.5], [-11.87, 1.17, 12.03], [-11.37, 3.77, 12.59], [-9.7, 4.01, 12.9], [-12.12, 2.33, 13.14], [-13.8, 2.56, 13.46], [-14.29, 5.16, 14.02], [-9.7, 1.45, 14.55], [-11.37, 1.84, 14.62], [-13.8, 1.61, 16.1], [-12.12, 1.99, 16.16], [-11.87, 3.5, 16.7], [-11.37, 0.89, 17.26], [-9.7, 1.12, 17.57], [-12.12, 4.66, 17.81], [-13.8, 4.89, 18.13], [-14.29, 2.27, 18.69], [-9.7, 3.78, 19.23], [-11.38, 4.17, 19.33], [-13.78, 3.85, 20.8], [-12.11, 4.23, 20.9], [-11.89, 0.49, 21.57], [-11.36, 3.1, 22.0], [-9.67, 3.35, 22.26], [-12.13, 1.68, 22.65], [-13.8, 1.97, 22.98], [-14.39, 4.6, 23.37], [-9.53, 0.79, 23.93], [-11.23, 1.19, 24.11], [-8.97, 2.26, 6.81], [-7.47, 2.62, 7.23], [-6.88, 4.1, 7.34], [-6.52, 1.46, 7.97], [-4.82, 1.68, 8.21], [-7.27, 0.01, 8.49], [-8.95, 0.19, 8.78], [-9.48, 2.77, 9.44], [-4.85, 4.31, 9.9], [-6.53, 4.71, 9.95], [-8.95, 4.51, 11.43], [-7.28, 4.88, 11.5], [-7.02, 1.17, 12.03], [-6.52, 3.77, 12.59], [-4.85, 4.01, 12.9], [-7.27, 2.33, 13.14], [-8.95, 2.56, 13.46], [-9.44, 5.16, 14.02], [-4.85, 1.45, 14.55], [-6.52, 1.84, 14.62], [-8.95, 1.61, 16.1], [-7.27, 1.99, 16.16], [-7.02, 3.5, 16.7], [-6.52, 0.89, 17.26], [-4.85, 1.12, 17.57], [-7.27, 4.66, 17.81], [-8.95, 4.89, 18.13], [-9.44, 2.27, 18.69], [-4.86, 3.79, 19.2], [-6.53, 4.17, 19.28], [-8.95, 3.9, 20.79], [-7.27, 4.32, 20.82], [-7.02, 0.6, 21.38], [-6.51, 3.22, 21.89], [-4.82, 3.41, 22.18], [-7.18, 1.76, 22.5], [-8.88, 1.93, 22.83], [-9.37, 4.48, 23.41], [-4.73, 0.84, 23.77], [-6.32, 1.39, 23.91], [-4.12, 2.26, 6.81], [-2.62, 2.62, 7.23], [-2.03, 4.1, 7.34], [-1.67, 1.46, 7.97], [-19.37, 1.68, 8.21], [-2.42, 0.01, 8.49], [-4.1, 0.19, 8.78], [-4.63, 2.77, 9.44], [-0.0, 4.31, 9.9], [-1.68, 4.71, 9.95], [-4.1, 4.51, 11.43], [-2.43, 4.88, 11.5], [-2.17, 1.17, 12.03], [-1.68, 3.77, 12.59], [-0.0, 4.01, 12.9], [-2.43, 2.33, 13.14], [-4.1, 2.56, 13.46], [-4.59, 5.16, 14.02], [-0.0, 1.45, 14.55], [-1.68, 1.84, 14.62], [-4.1, 1.61, 16.1], [-2.43, 1.99, 16.16], [-2.17, 3.5, 16.7], [-1.68, 0.89, 17.26], [-0.0, 1.12, 17.57], [-2.43, 4.66, 17.81], [-4.1, 4.89, 18.13], [-4.59, 2.27, 18.69], [-0.0, 3.78, 19.2], [-1.67, 4.17, 19.26], [-4.1, 3.99, 20.73], [-2.43, 4.37, 20.78], [-2.1, 0.66, 21.29], [-1.69, 3.28, 21.87], [-0.03, 3.46, 22.18], [-2.38, 1.81, 22.4], [-4.06, 1.95, 22.64], [-4.52, 4.51, 23.34], [-0.08, 0.89, 23.8], [-1.69, 1.42, 23.89], [-18.67, 2.26, 6.81], [-17.16, 2.62, 7.23], [-16.58, 4.1, 7.34], [-16.21, 1.46, 7.97], [-14.52, 1.68, 8.21], [-16.97, 0.01, 8.49], [-18.65, 0.19, 8.78], [-19.18, 2.77, 9.44], [-14.55, 4.31, 9.9], [-16.23, 4.71, 9.95], [-18.65, 4.51, 11.43], [-16.98, 4.88, 11.5], [-16.72, 1.17, 12.03], [-16.22, 3.77, 12.59], [-14.55, 4.01, 12.9], [-16.97, 2.33, 13.14], [-18.65, 2.56, 13.46], [-19.14, 5.16, 14.02], [-14.55, 1.45, 14.55], [-16.22, 1.84, 14.62], [-18.65, 1.61, 16.1], [-16.97, 1.99, 16.16], [-16.72, 3.5, 16.7], [-16.22, 0.89, 17.26], [-14.55, 1.12, 17.57], [-16.97, 4.66, 17.81], [-18.65, 4.89, 18.13], [-19.14, 2.27, 18.69], [-14.54, 3.78, 19.23], [-16.2, 4.17, 19.27], [-18.64, 3.95, 20.73], [-16.97, 4.34, 20.79], [-16.74, 0.65, 21.27], [-16.24, 3.22, 21.88], [-14.58, 3.39, 22.27], [-17.05, 1.79, 22.39], [-18.72, 1.99, 22.7], [-19.17, 4.59, 23.33], [-14.81, 0.85, 23.92], [-16.41, 1.37, 23.87], [-19.37, 4.69, 42.99], [-17.43, 3.58, 43.59], [-17.43, 2.46, 41.49], [-19.37, 1.15, 41.39], [-19.37, 5.05, 39.44], [-17.43, 3.73, 39.49], [-17.43, 2.46, 37.52], [-19.37, 1.15, 37.52], [-19.37, 5.07, 35.57], [-17.43, 3.76, 35.57], [-17.43, 2.46, 33.62], [-19.37, 1.15, 33.62], [-19.37, 5.07, 31.67], [-17.43, 3.76, 31.67], [-17.44, 2.47, 29.67], [-19.36, 1.08, 29.65], [-19.26, 4.88, 27.73], [-17.27, 3.63, 27.61], [-16.93, 1.91, 25.72], [-19.1, 1.17, 25.96], [-3.86, 4.69, 42.99], [-1.92, 3.58, 43.59], [-1.91, 2.46, 41.49], [-3.85, 1.15, 41.39], [-3.85, 5.05, 39.44], [-1.91, 3.73, 39.49], [-1.91, 2.46, 37.52], [-3.85, 1.15, 37.52], [-3.85, 5.07, 35.57], [-1.91, 3.76, 35.57], [-1.91, 2.46, 33.62], [-3.85, 1.15, 33.62], [-3.85, 5.07, 31.67], [-1.91, 3.76, 31.67], [-1.91, 2.43, 29.63], [-3.87, 1.09, 29.63], [-3.92, 4.91, 27.69], [-1.91, 3.68, 27.57], [-1.91, 2.12, 25.7], [-4.07, 1.17, 25.88], [-7.74, 4.69, 42.99], [-5.8, 3.58, 43.59], [-5.79, 2.46, 41.49], [-7.73, 1.15, 41.39], [-7.73, 5.05, 39.44], [-5.79, 3.73, 39.49], [-5.79, 2.46, 37.52], [-7.73, 1.15, 37.52], [-7.73, 5.07, 35.57], [-5.79, 3.76, 35.57], [-5.79, 2.46, 33.62], [-7.73, 1.15, 33.62], [-7.73, 5.07, 31.67], [-5.79, 3.76, 31.67], [-5.77, 2.48, 29.68], [-7.72, 1.2, 29.75], [-7.77, 5.04, 27.9], [-5.94, 3.68, 27.59], [-6.26, 2.1, 25.75], [-8.36, 1.05, 25.92], [-11.62, 4.69, 42.99], [-9.68, 3.58, 43.59], [-9.67, 2.46, 41.49], [-11.61, 1.15, 41.39], [-11.61, 5.05, 39.44], [-9.67, 3.73, 39.49], [-9.67, 2.46, 37.52], [-11.61, 1.15, 37.52], [-11.61, 5.07, 35.57], [-9.67, 3.76, 35.57], [-9.67, 2.46, 33.62], [-11.61, 1.15, 33.62], [-11.61, 5.07, 31.67], [-9.67, 3.76, 31.67], [-9.7, 2.43, 29.84], [-11.62, 1.18, 29.76], [-11.72, 0.1, 27.71], [-9.81, 4.03, 28.14], [-9.88, 2.53, 26.56], [-11.73, 1.62, 25.7], [-15.49, 4.69, 42.99], [-13.56, 3.58, 43.59], [-13.55, 2.46, 41.49], [-15.49, 1.15, 41.39], [-15.49, 5.05, 39.44], [-13.55, 3.73, 39.49], [-13.55, 2.46, 37.52], [-15.49, 1.15, 37.52], [-15.49, 5.07, 35.57], [-13.55, 3.76, 35.57], [-13.55, 2.46, 33.62], [-15.49, 1.15, 33.62], [-15.49, 5.07, 31.67], [-13.55, 3.76, 31.67], [-13.53, 2.44, 29.82], [-15.49, 1.18, 29.78], [-15.42, 4.96, 27.99], [-13.43, 3.81, 27.97], [-13.58, 3.04, 25.83], [-14.82, 1.1, 26.15]], "relaxed_positions_A": [[-13.82, 2.26, 6.81], [-12.32, 2.62, 7.23], [-11.73, 4.1, 7.34], [-11.37, 1.46, 7.97], [-9.67, 1.68, 8.21], [-12.12, 0.01, 8.49], [-13.8, 0.19, 8.78], [-14.33, 2.77, 9.44], [-9.7, 4.31, 9.9], [-11.38, 4.71, 9.95], [-13.8, 4.51, 11.43], [-12.13, 4.88, 11.5], [-11.87, 1.17, 12.03], [-11.37, 3.77, 12.59], [-9.7, 4.01, 12.9], [-12.12, 2.33, 13.14], [-13.8, 2.56, 13.46], [-14.29, 5.16, 14.02], [-9.7, 1.45, 14.55], [-11.37, 1.84, 14.62], [-13.8, 1.61, 16.1], [-12.12, 1.99, 16.16], [-11.87, 3.5, 16.7], [-11.37, 0.89, 17.26], [-9.7, 1.12, 17.57], [-12.12, 4.66, 17.81], [-13.8, 4.89, 18.13], [-14.29, 2.27, 18.69], [-9.7, 3.78, 19.24], [-11.38, 4.18, 19.33], [-13.78, 3.86, 20.8], [-12.11, 4.24, 20.91], [-11.89, 0.5, 21.57], [-11.35, 3.1, 22.0], [-9.67, 3.35, 22.27], [-12.13, 1.68, 22.67], [-13.81, 2.01, 22.99], [-14.46, 4.67, 23.31], [-9.54, 0.77, 23.94], [-11.23, 1.17, 24.12], [-8.97, 2.26, 6.81], [-7.47, 2.62, 7.23], [-6.88, 4.1, 7.34], [-6.52, 1.46, 7.97], [-4.82, 1.68, 8.21], [-7.27, 0.01, 8.49], [-8.95, 0.19, 8.78], [-9.48, 2.77, 9.44], [-4.85, 4.31, 9.9], [-6.53, 4.71, 9.95], [-8.95, 4.51, 11.43], [-7.28, 4.88, 11.5], [-7.02, 1.17, 12.03], [-6.52, 3.77, 12.59], [-4.85, 4.01, 12.9], [-7.27, 2.33, 13.14], [-8.95, 2.56, 13.46], [-9.44, 5.16, 14.02], [-4.85, 1.45, 14.55], [-6.52, 1.84, 14.62], [-8.95, 1.61, 16.1], [-7.27, 1.99, 16.16], [-7.02, 3.5, 16.7], [-6.52, 0.89, 17.26], [-4.85, 1.12, 17.57], [-7.27, 4.66, 17.81], [-8.95, 4.89, 18.13], [-9.44, 2.27, 18.69], [-4.86, 3.79, 19.21], [-6.53, 4.17, 19.28], [-8.95, 3.9, 20.8], [-7.27, 4.31, 20.83], [-7.0, 0.6, 21.39], [-6.5, 3.21, 21.9], [-4.82, 3.41, 22.19], [-7.18, 1.76, 22.51], [-8.88, 1.92, 22.84], [-9.35, 4.47, 23.44], [-4.72, 0.84, 23.78], [-6.32, 1.39, 23.93], [-4.12, 2.26, 6.81], [-2.62, 2.62, 7.23], [-2.03, 4.1, 7.34], [-1.67, 1.46, 7.97], [-19.37, 1.68, 8.21], [-2.42, 0.01, 8.49], [-4.1, 0.19, 8.78], [-4.63, 2.77, 9.44], [-0.0, 4.31, 9.9], [-1.68, 4.71, 9.95], [-4.1, 4.51, 11.43], [-2.43, 4.88, 11.5], [-2.17, 1.17, 12.03], [-1.68, 3.77, 12.59], [-0.0, 4.01, 12.9], [-2.43, 2.33, 13.14], [-4.1, 2.56, 13.46], [-4.59, 5.16, 14.02], [-0.0, 1.45, 14.55], [-1.68, 1.84, 14.62], [-4.1, 1.61, 16.1], [-2.43, 1.99, 16.16], [-2.17, 3.5, 16.7], [-1.68, 0.89, 17.26], [-0.0, 1.12, 17.57], [-2.43, 4.66, 17.81], [-4.1, 4.89, 18.13], [-4.59, 2.27, 18.69], [-0.01, 3.78, 19.21], [-1.68, 4.16, 19.26], [-4.1, 3.99, 20.74], [-2.43, 4.38, 20.79], [-2.1, 0.67, 21.28], [-1.69, 3.29, 21.88], [-0.03, 3.46, 22.2], [-2.38, 1.81, 22.4], [-4.05, 1.95, 22.65], [-4.52, 4.5, 23.36], [-0.07, 0.88, 23.81], [-1.69, 1.41, 23.89], [-18.67, 2.26, 6.81], [-17.16, 2.62, 7.23], [-16.58, 4.1, 7.34], [-16.21, 1.46, 7.97], [-14.52, 1.68, 8.21], [-16.97, 0.01, 8.49], [-18.65, 0.19, 8.78], [-19.18, 2.77, 9.44], [-14.55, 4.31, 9.9], [-16.23, 4.71, 9.95], [-18.65, 4.51, 11.43], [-16.98, 4.88, 11.5], [-16.72, 1.17, 12.03], [-16.22, 3.77, 12.59], [-14.55, 4.01, 12.9], [-16.97, 2.33, 13.14], [-18.65, 2.56, 13.46], [-19.14, 5.16, 14.02], [-14.55, 1.45, 14.55], [-16.22, 1.84, 14.62], [-18.65, 1.61, 16.1], [-16.97, 1.99, 16.16], [-16.72, 3.5, 16.7], [-16.22, 0.89, 17.26], [-14.55, 1.12, 17.57], [-16.97, 4.66, 17.81], [-18.65, 4.89, 18.13], [-19.14, 2.27, 18.69], [-14.54, 3.78, 19.24], [-16.21, 4.17, 19.27], [-18.65, 3.96, 20.74], [-16.98, 4.34, 20.8], [-16.74, 0.65, 21.29], [-16.24, 3.22, 21.87], [-14.59, 3.42, 22.28], [-17.05, 1.8, 22.4], [-18.73, 1.98, 22.69], [-19.15, 4.58, 23.35], [-14.82, 0.9, 23.96], [-16.43, 1.41, 23.9], [-19.33, 4.68, 43.02], [-17.39, 3.57, 43.62], [-17.39, 2.45, 41.52], [-19.33, 1.14, 41.42], [-19.32, 5.04, 39.47], [-17.39, 3.73, 39.51], [-17.39, 2.45, 37.55], [-19.32, 1.14, 37.55], [-19.32, 5.06, 35.6], [-17.39, 3.75, 35.6], [-17.39, 2.45, 33.65], [-19.32, 1.14, 33.65], [-19.32, 5.06, 31.7], [-17.39, 3.75, 31.7], [-17.36, 2.46, 29.67], [-19.3, 1.08, 29.68], [-19.21, 4.89, 27.74], [-17.21, 3.66, 27.62], [-16.88, 1.96, 25.77], [-19.07, 1.19, 25.97], [-3.81, 4.68, 43.02], [-1.87, 3.57, 43.62], [-1.87, 2.45, 41.52], [-3.81, 1.14, 41.42], [-3.81, 5.04, 39.47], [-1.87, 3.73, 39.51], [-1.87, 2.45, 37.55], [-3.81, 1.14, 37.55], [-3.81, 5.06, 35.6], [-1.87, 3.75, 35.6], [-1.87, 2.45, 33.65], [-3.81, 1.14, 33.65], [-3.81, 5.06, 31.7], [-1.87, 3.75, 31.7], [-1.86, 2.42, 29.65], [-3.83, 1.08, 29.65], [-3.88, 4.91, 27.68], [-1.87, 3.68, 27.58], [-1.87, 2.11, 25.72], [-4.06, 1.19, 25.89], [-7.69, 4.68, 43.02], [-5.75, 3.57, 43.62], [-5.75, 2.45, 41.52], [-7.69, 1.14, 41.42], [-7.69, 5.04, 39.47], [-5.75, 3.73, 39.51], [-5.75, 2.45, 37.55], [-7.69, 1.14, 37.55], [-7.69, 5.06, 35.6], [-5.75, 3.75, 35.6], [-5.75, 2.45, 33.65], [-7.69, 1.14, 33.65], [-7.69, 5.06, 31.7], [-5.75, 3.75, 31.7], [-5.74, 2.47, 29.69], [-7.68, 1.19, 29.77], [-7.76, 5.03, 27.91], [-5.91, 3.67, 27.61], [-6.26, 2.09, 25.77], [-8.36, 1.06, 25.94], [-11.57, 4.68, 43.02], [-9.63, 3.57, 43.62], [-9.63, 2.45, 41.52], [-11.57, 1.14, 41.42], [-11.57, 5.04, 39.47], [-9.63, 3.73, 39.51], [-9.63, 2.45, 37.55], [-11.57, 1.14, 37.55], [-11.57, 5.06, 35.6], [-9.63, 3.75, 35.6], [-9.63, 2.45, 33.65], [-11.57, 1.14, 33.65], [-11.57, 5.06, 31.7], [-9.63, 3.75, 31.7], [-9.66, 2.41, 29.87], [-11.58, 1.17, 29.8], [-11.71, 0.07, 27.74], [-9.77, 3.99, 28.18], [-9.92, 2.5, 26.6], [-11.79, 1.61, 25.73], [-15.45, 4.68, 43.02], [-13.51, 3.57, 43.62], [-13.51, 2.45, 41.52], [-15.45, 1.14, 41.42], [-15.45, 5.04, 39.47], [-13.51, 3.73, 39.51], [-13.51, 2.45, 37.55], [-15.45, 1.14, 37.55], [-15.45, 5.06, 35.6], [-13.51, 3.75, 35.6], [-13.51, 2.45, 33.65], [-15.45, 1.14, 33.65], [-15.45, 5.06, 31.7], [-13.51, 3.75, 31.7], [-13.5, 2.43, 29.84], [-15.44, 1.15, 29.79], [-15.29, 4.98, 27.92], [-13.36, 3.72, 27.97], [-13.51, 3.35, 25.62], [-14.75, 1.23, 26.18]], "largest_force_eV_per_A": 0.045}, "run_times": ["structure search with the learned potential PET-MAD and D3 (260 atoms): 981 s on 16 vCPUs (AMD EPYC).", "r²SCAN+rVV10 potentials and edges of a bulk crystal in our DFT code, 2 runs (2 to 10 atoms): 3 to 12 s each on 16 vCPUs (AMD EPYC).", "HSE06 band edges of a bulk crystal in our DFT code, 2 runs (2 to 10 atoms): 7 to 8 s each on 16 vCPUs (AMD EPYC, Intel Xeon).", "r²SCAN+rVV10 relaxation of a slab in our DFT code, 3 runs (100 to 260 atoms): 111 to 2,754 s each on 16 vCPUs (AMD EPYC).", "r²SCAN+rVV10 single point of a slab in our DFT code, 3 runs (100 to 260 atoms): 75 to 409 s each on 16 vCPUs (AMD EPYC)."]}